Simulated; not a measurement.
{"material": "I4/mmm Ca₄P₂O(001) on Pnna GeAsSe(001)", "family": "junctions of semiconductors and insulators", "design": {"substrate": "GeAsSe", "film": "Ca4P2O", "fit": 1}, "method": "One abrupt interface between two stoichiometric slabs in vacuum, at 0 K, with the film strained to the substrate. Indices are on the axes of each space group's standard setting. Each crystal was relaxed beforehand in r²SCAN+rVV10 in VASP. The learned potential PET-MAD ranked its faces and endings, and with D3 chose the arrangement, and but for magnetic metals and some other magnets set the film's thinning and inner displacements and each slab's far face, which DFT holds as they are. r²SCAN+rVV10 in our DFT code (PAW, 480 eV, dipole correction) relaxed up to 6 Å on each side of the interface, and the same atoms of each slab alone, for up to three pairs of endings. The values are those of the pair with the highest work of separation less the cost of its two cuts, which is the potential's less what the bare slabs gain in DFT. Band edges are those of the unstrained bulk crystals in HSE06, plus any spin–orbit shift from r²SCAN in VASP, lined up by the atoms' potentials in each slab's middle, and followed to the interface along any field there.", "check_against_measurements": {"summary": "The valence offsets were compared with published measurements on 103 pairs, whatever face was measured, and the conduction offsets on 40, many of them derived from measured gaps. They were 0.91 and 0.93 eV off (root mean square). Half of the valence offsets were within 0.38 eV, but 19 missed by over 1 eV, and the worst by 3.9 eV. Sorted afterwards, those with a face that is said to be made neutral by a partly filled plane, or with a warning of a field, did no better than predicting no change, and those with a gap of over 6 eV were about 1.2 eV off. The work and the dipole are unchecked. About a fifth of the library was added after this comparison: most of its magnets, ordered alloys and semimetals, every crystal of over 24 atoms, and those with Pr, Nd or a noble gas.", "properties": {"valence offset": {"bar": "missed, with a mean error in a change of 0.92 eV, against a bar of 0.35 and 1.76 for predicting no change", "least_change_taken_as_resolved": "0.95 eV"}, "conduction offset": {"bar": "missed, with a mean error in a change of 0.70 eV, against a bar of 0.35 and 1.42 for predicting no change", "least_change_taken_as_resolved": "0.95 eV"}}}, "known_limit": "Our DFT code often warns that a k-mesh, which is shifted off Γ, lacks the crystal's symmetry. For 107 bulk crystals with that warning, the HSE06 gaps were within 0.1 eV of VASP's. Its effect on the slabs is untested.", "warnings": ["Nothing tests how far the two crystals would react in time, or whether this interface could be grown. Other faces, endings or oxygen contents can give very different values."], "substrate": {"formula": "GeAsSe", "space_group": "Pnna", "lattice_lengths_A": [5.091, 10.189, 11.843], "face": "(001)", "cells_in_the_ending": 1, "outer_planes_before_relaxing": "As₂Se₂, Ge₃ at 1.6 Å, Ge at 1.8 Å", "on_the_relaxed_bare_face": "each element's outermost atom lies at a depth of 0.0 Å for Se, 0.3 Å for As and 1.5 Å for Ge", "hse06_gap_eV": 2.28, "r2scan_rvv10_gap_without_spin_orbit_coupling_eV": 1.83, "spin_orbit_coupling_included": true, "bare_ionisation_energy_eV": 6.04, "bare_electron_affinity_eV": 3.76}, "film": {"formula": "Ca4P2O", "space_group": "I4/mmm", "lattice_lengths_A": [4.483, 4.483, 15.008], "face": "(001)", "cells_in_the_ending": 1, "outer_planes_before_relaxing": "Ca, P at 0.6 Å, Ca₂O at 2.6 Å", "on_the_relaxed_bare_face": "each element's outermost atom lies at a depth of 0.0 Å for Ca, 0.4 Å for P and 2.4 Å for O", "note": "The lattice lengths are the unstrained crystal's, and the bare levels the strained film's.", "hse06_gap_eV": 2.04, "r2scan_rvv10_gap_without_spin_orbit_coupling_eV": 1.58, "spin_orbit_coupling_included": false, "bare_ionisation_energy_eV": 4.06, "bare_electron_affinity_eV": 2.03}, "fit": "5 cells of Ca₄P₂O(001) on 2 of GeAsSe(001), with [120] along [100], in 103.7 Å² and 201 atoms; the film is strained by +1.6% and +1.6% in the plane and −0.6% along its normal", "values": {"valence_offset_eV": 1.01, "conduction_offset_eV": 0.77, "work_of_separation_J_per_m2": 0.51, "shortest_distance_across_A": 3.07, "interface_dipole_eV": -0.96, "alignment": "staggered (type II), with the lower conduction edge in GeAsSe and the higher valence edge in Ca₄P₂O"}, "standard_errors": {}, "definitions": {"valence_offset_eV": "The film's valence edge less the substrate's.", "conduction_offset_eV": "The film's conduction edge less the substrate's.", "work_of_separation_J_per_m2": "The energy to part the interface into two relaxed slabs, with the film still strained.", "shortest_distance_across_A": "The shortest distance between an atom of the substrate and one of the film.", "interface_dipole_eV": "How far joining raises the film's levels against the substrate's, from where a common vacuum level puts them."}, "search": ["the learned potential PET-MAD, with D3's dispersion, relaxed 32 placings, and has a work of separation of 0.65 J/m² for this one", "GeAsSe ends, before relaxing and in one cell of its face, in As₂Se₂, Ge₃ at 1.6 Å, Ge at 1.8 Å", "Ca₄P₂O ends, before relaxing and in one cell of its face, in Ca, P at 0.6 Å, Ca₂O at 2.6 Å"], "other_endings": [], "bonding": "shortest distance across 3.07 Å (Ca–As, the film's atom first); contacts within 1.17 times their covalent radii and 0.7 Å of both atoms' shortest: Ca–As 2.9 per nm² at 3.07–3.31 Å, Ca–Se 4.8 per nm² at 3.11–3.40 Å", "structure": {"cell_A": [[10.182, 0.0, 0.0], [0.0, 10.189, 0.0], [0.0, 0.0, 57.6]], "symbols": "Se Se As As Ge Ge Ge Ge As As Se Se Se Se As As Ge Ge Ge Ge As As Se Se Se Se As As Ge Ge Ge Ge As As Se Se Se Se As As Ge Ge Ge Ge As As Se Se Se Se As As Ge Ge Ge Ge As As Se Se Se Se As As Ge Ge Ge Ge As As Se Se Se Se As As Ge Ge Ge Ge As As Se Se Se Se As As Ge Ge Ge Ge As As Se Se Ca P Ca Ca O P Ca Ca P Ca Ca O P Ca Ca P Ca Ca O P Ca Ca P Ca Ca O P Ca Ca P Ca Ca O P Ca Ca P Ca Ca O P Ca Ca P Ca Ca O P Ca Ca P Ca Ca O P Ca Ca P Ca Ca O P Ca Ca P Ca Ca O P Ca Ca P Ca Ca O P Ca Ca P Ca Ca O P Ca Ca P Ca Ca O P Ca Ca P Ca Ca O P Ca Ca P Ca Ca O P Ca", "substrate_atoms": 96, "positions_from_the_learned_potential_A": [[4.74, 1.58, 6.97], [2.9, 8.61, 6.97], [0.4, 5.96, 7.24], [2.15, 4.23, 7.25], [3.82, 10.19, 8.45], [1.52, 7.64, 8.65], [1.03, 2.56, 8.64], [3.82, 5.1, 8.85], [0.41, 9.31, 10.05], [2.15, 0.88, 10.04], [4.72, 3.49, 10.32], [2.92, 6.7, 10.32], [0.36, 6.69, 12.95], [2.18, 3.5, 12.95], [4.69, 0.87, 13.18], [2.95, 9.32, 13.18], [1.27, 5.09, 14.43], [3.6, 2.55, 14.61], [4.04, 7.64, 14.61], [1.27, 0.0, 14.78], [4.69, 4.22, 16.04], [2.95, 5.97, 16.04], [0.36, 8.6, 16.27], [2.18, 1.59, 16.27], [4.73, 1.59, 18.87], [2.91, 8.6, 18.87], [0.4, 5.97, 19.1], [2.15, 4.22, 19.1], [3.82, 0.0, 20.35], [1.5, 7.64, 20.53], [1.05, 2.55, 20.53], [3.82, 5.09, 20.71], [0.4, 9.32, 21.96], [2.15, 0.87, 21.96], [4.73, 3.5, 22.19], [2.91, 6.69, 22.19], [0.34, 6.77, 24.92], [2.19, 3.59, 24.66], [4.77, 0.83, 25.04], [2.93, 9.34, 24.99], [1.28, 5.07, 26.25], [3.63, 2.61, 26.29], [3.97, 7.59, 26.38], [1.32, 0.08, 26.6], [4.68, 4.23, 27.84], [2.89, 5.94, 27.88], [0.46, 8.81, 28.33], [2.31, 1.7, 28.06], [9.83, 1.58, 6.97], [7.99, 8.61, 6.97], [5.49, 5.96, 7.24], [7.24, 4.23, 7.25], [8.91, 10.19, 8.45], [6.61, 7.64, 8.65], [6.12, 2.56, 8.64], [8.91, 5.1, 8.85], [5.5, 9.31, 10.05], [7.24, 0.88, 10.04], [9.81, 3.49, 10.32], [8.02, 6.7, 10.32], [5.46, 6.69, 12.95], [7.27, 3.5, 12.95], [9.78, 0.87, 13.18], [8.04, 9.32, 13.18], [6.36, 5.09, 14.43], [8.69, 2.55, 14.61], [9.13, 7.64, 14.61], [6.36, 0.0, 14.78], [9.78, 4.22, 16.04], [8.04, 5.97, 16.04], [5.46, 8.6, 16.27], [7.27, 1.59, 16.27], [9.82, 1.59, 18.87], [8.0, 8.6, 18.87], [5.49, 5.97, 19.1], [7.24, 4.22, 19.1], [8.91, 0.0, 20.35], [6.59, 7.64, 20.53], [6.14, 2.55, 20.53], [8.91, 5.09, 20.71], [5.49, 9.32, 21.96], [7.24, 0.87, 21.96], [9.82, 3.5, 22.19], [8.0, 6.69, 22.19], [5.46, 6.65, 24.79], [7.31, 3.5, 24.94], [9.7, 0.91, 25.14], [8.01, 9.27, 25.23], [6.39, 5.15, 26.34], [8.62, 2.51, 26.64], [9.23, 7.71, 26.66], [6.29, 10.13, 26.78], [9.83, 4.21, 27.9], [8.09, 5.96, 27.93], [5.24, 8.49, 28.22], [7.23, 1.49, 28.36], [9.05, 0.35, 50.63], [8.03, 3.42, 50.19], [7.01, 1.38, 48.15], [10.07, 2.4, 48.15], [9.05, 0.36, 48.19], [8.03, 3.41, 46.12], [7.02, 6.47, 45.55], [8.03, 3.42, 43.26], [9.05, 0.36, 42.7], [10.07, 2.4, 40.68], [7.02, 1.38, 40.68], [8.03, 3.41, 40.67], [9.05, 0.36, 38.66], [8.03, 3.42, 38.09], [9.05, 0.36, 35.8], [8.04, 3.41, 35.24], [7.02, 1.38, 33.2], [10.06, 2.38, 33.2], [9.05, 0.35, 33.26], [8.01, 3.41, 31.2], [6.94, 6.56, 30.67], [0.91, 4.43, 50.63], [10.07, 7.5, 50.19], [9.05, 5.46, 48.15], [1.92, 6.47, 48.15], [0.91, 4.44, 48.19], [10.07, 7.49, 46.12], [9.05, 0.36, 45.55], [10.07, 7.49, 43.26], [0.91, 4.43, 42.7], [1.92, 6.47, 40.68], [9.05, 5.45, 40.68], [10.07, 7.49, 40.67], [0.91, 4.43, 38.66], [10.07, 7.49, 38.09], [0.91, 4.43, 35.8], [10.07, 7.49, 35.24], [9.04, 5.44, 33.17], [1.93, 6.47, 33.17], [0.91, 4.42, 33.16], [10.04, 7.45, 31.22], [9.05, 0.29, 30.58], [4.98, 2.39, 50.63], [3.96, 5.46, 50.19], [2.94, 3.42, 48.15], [5.99, 4.44, 48.15], [4.98, 2.4, 48.19], [3.96, 5.45, 46.12], [2.94, 8.51, 45.55], [3.96, 5.45, 43.26], [4.98, 2.4, 42.7], [6.0, 4.43, 40.68], [2.94, 3.41, 40.68], [3.96, 5.45, 40.67], [4.98, 2.4, 38.66], [3.96, 5.45, 38.09], [4.98, 2.4, 35.8], [3.96, 5.45, 35.24], [2.95, 3.4, 33.19], [6.0, 4.44, 33.21], [4.99, 2.4, 33.24], [3.99, 5.46, 31.22], [2.94, 8.51, 30.53], [7.01, 6.47, 50.63], [6.0, 9.53, 50.19], [4.98, 7.49, 48.15], [8.03, 8.51, 48.15], [7.02, 6.47, 48.19], [6.0, 9.53, 46.12], [4.98, 2.4, 45.55], [6.0, 9.53, 43.26], [7.02, 6.47, 42.7], [8.03, 8.51, 40.68], [4.98, 7.49, 40.68], [6.0, 9.53, 40.67], [7.02, 6.47, 38.66], [6.0, 9.53, 38.09], [7.02, 6.47, 35.8], [6.0, 9.53, 35.24], [4.97, 7.5, 33.21], [8.04, 8.51, 33.22], [7.01, 6.48, 33.21], [6.04, 9.55, 31.25], [5.12, 2.51, 30.53], [2.94, 8.51, 50.63], [1.92, 1.38, 50.19], [0.9, 9.53, 48.15], [3.96, 0.36, 48.15], [2.94, 8.51, 48.19], [1.92, 1.38, 46.12], [0.91, 4.43, 45.55], [1.92, 1.38, 43.26], [2.94, 8.51, 42.7], [3.96, 0.36, 40.68], [0.91, 9.53, 40.68], [1.92, 1.38, 40.67], [2.94, 8.51, 38.66], [1.92, 1.38, 38.09], [2.94, 8.51, 35.8], [1.93, 1.38, 35.24], [0.91, 9.52, 33.2], [3.96, 0.37, 33.15], [2.94, 8.51, 33.19], [1.87, 1.35, 31.27], [0.92, 4.35, 30.67]], "relaxed_positions_A": [[4.74, 1.58, 6.97], [2.9, 8.61, 6.97], [0.4, 5.96, 7.24], [2.15, 4.23, 7.25], [3.82, 10.19, 8.45], [1.52, 7.64, 8.65], [1.03, 2.56, 8.64], [3.82, 5.1, 8.85], [0.41, 9.31, 10.05], [2.15, 0.88, 10.04], [4.72, 3.49, 10.32], [2.92, 6.7, 10.32], [0.36, 6.69, 12.95], [2.18, 3.5, 12.95], [4.69, 0.87, 13.18], [2.95, 9.32, 13.18], [1.27, 5.09, 14.43], [3.6, 2.55, 14.61], [4.04, 7.64, 14.61], [1.27, 0.0, 14.78], [4.69, 4.22, 16.04], [2.95, 5.97, 16.04], [0.36, 8.6, 16.27], [2.18, 1.59, 16.27], [4.73, 1.59, 18.87], [2.91, 8.6, 18.87], [0.4, 5.97, 19.1], [2.15, 4.22, 19.1], [3.82, 0.0, 20.35], [1.5, 7.64, 20.53], [1.05, 2.55, 20.53], [3.82, 5.09, 20.71], [0.4, 9.32, 21.96], [2.15, 0.87, 21.96], [4.73, 3.5, 22.19], [2.91, 6.69, 22.19], [0.36, 6.82, 24.9], [2.15, 3.52, 24.61], [4.76, 0.8, 25.06], [2.93, 9.34, 25.01], [1.28, 5.06, 26.18], [3.58, 2.58, 26.28], [4.01, 7.61, 26.4], [1.3, 0.03, 26.67], [4.66, 4.21, 27.79], [2.9, 5.9, 27.83], [0.41, 8.74, 28.41], [2.29, 1.69, 28.09], [9.83, 1.58, 6.97], [7.99, 8.61, 6.97], [5.49, 5.96, 7.24], [7.24, 4.23, 7.25], [8.91, 10.19, 8.45], [6.61, 7.64, 8.65], [6.12, 2.56, 8.64], [8.91, 5.1, 8.85], [5.5, 9.31, 10.05], [7.24, 0.88, 10.04], [9.81, 3.49, 10.32], [8.02, 6.7, 10.32], [5.46, 6.69, 12.95], [7.27, 3.5, 12.95], [9.78, 0.87, 13.18], [8.04, 9.32, 13.18], [6.36, 5.09, 14.43], [8.69, 2.55, 14.61], [9.13, 7.64, 14.61], [6.36, 0.0, 14.78], [9.78, 4.22, 16.04], [8.04, 5.97, 16.04], [5.46, 8.6, 16.27], [7.27, 1.59, 16.27], [9.82, 1.59, 18.87], [8.0, 8.6, 18.87], [5.49, 5.97, 19.1], [7.24, 4.22, 19.1], [8.91, 0.0, 20.35], [6.59, 7.64, 20.53], [6.14, 2.55, 20.53], [8.91, 5.09, 20.71], [5.49, 9.32, 21.96], [7.24, 0.87, 21.96], [9.82, 3.5, 22.19], [8.0, 6.69, 22.19], [5.48, 6.68, 24.76], [7.28, 3.46, 24.92], [9.7, 0.89, 25.16], [8.01, 9.28, 25.26], [6.38, 5.15, 26.3], [8.61, 2.5, 26.64], [9.22, 7.7, 26.67], [6.3, 10.16, 26.84], [9.83, 4.24, 27.86], [8.08, 5.93, 27.92], [5.28, 8.51, 28.26], [7.26, 1.54, 28.42], [9.06, 0.36, 50.61], [8.04, 3.42, 50.17], [7.02, 1.39, 48.13], [10.07, 2.4, 48.13], [9.06, 0.37, 48.17], [8.04, 3.42, 46.1], [7.02, 6.48, 45.53], [8.04, 3.42, 43.24], [9.06, 0.36, 42.68], [10.08, 2.4, 40.66], [7.02, 1.38, 40.66], [8.04, 3.42, 40.66], [9.06, 0.36, 38.64], [8.04, 3.42, 38.07], [9.06, 0.36, 35.78], [8.04, 3.42, 35.22], [7.03, 1.39, 33.18], [10.07, 2.38, 33.2], [9.06, 0.35, 33.2], [8.03, 3.43, 31.19], [6.97, 6.55, 30.71], [0.91, 4.43, 50.61], [10.07, 7.5, 50.17], [9.06, 5.46, 48.13], [1.93, 6.48, 48.13], [0.91, 4.44, 48.17], [10.08, 7.5, 46.1], [9.06, 0.36, 45.53], [10.08, 7.5, 43.24], [0.91, 4.44, 42.68], [1.93, 6.48, 40.66], [9.06, 5.46, 40.66], [10.08, 7.49, 40.66], [0.91, 4.44, 38.64], [10.08, 7.5, 38.07], [0.91, 4.44, 35.78], [10.08, 7.5, 35.22], [9.05, 5.45, 33.2], [1.94, 6.47, 33.17], [0.91, 4.43, 33.14], [10.04, 7.45, 31.21], [9.07, 0.29, 30.63], [4.98, 2.4, 50.61], [3.96, 5.46, 50.17], [2.95, 3.42, 48.13], [6.0, 4.44, 48.13], [4.98, 2.4, 48.17], [3.97, 5.46, 46.1], [2.95, 8.51, 45.53], [3.97, 5.46, 43.24], [4.99, 2.4, 42.68], [6.0, 4.44, 40.66], [2.95, 3.42, 40.66], [3.97, 5.46, 40.66], [4.98, 2.4, 38.64], [3.97, 5.46, 38.07], [4.98, 2.4, 35.78], [3.97, 5.46, 35.22], [2.95, 3.41, 33.18], [6.0, 4.45, 33.21], [4.99, 2.41, 33.13], [4.01, 5.5, 31.2], [2.98, 8.5, 30.62], [7.02, 6.47, 50.61], [6.0, 9.54, 50.17], [4.98, 7.5, 48.13], [8.04, 8.52, 48.13], [7.02, 6.48, 48.17], [6.0, 9.53, 46.1], [4.98, 2.4, 45.53], [6.0, 9.53, 43.24], [7.02, 6.48, 42.68], [8.04, 8.51, 40.66], [4.98, 7.5, 40.66], [6.0, 9.53, 40.66], [7.02, 6.48, 38.64], [6.0, 9.53, 38.07], [7.02, 6.48, 35.78], [6.0, 9.53, 35.22], [4.98, 7.51, 33.22], [8.04, 8.52, 33.23], [7.02, 6.48, 33.19], [6.05, 9.55, 31.23], [5.09, 2.53, 30.6], [2.95, 8.51, 50.61], [1.93, 1.39, 50.17], [0.91, 9.54, 48.13], [3.96, 0.37, 48.13], [2.95, 8.52, 48.17], [1.93, 1.38, 46.1], [0.91, 4.44, 45.53], [1.93, 1.38, 43.24], [2.95, 8.51, 42.68], [3.97, 0.36, 40.66], [0.91, 9.53, 40.66], [1.93, 1.38, 40.66], [2.95, 8.51, 38.64], [1.93, 1.38, 38.07], [2.95, 8.52, 35.78], [1.93, 1.38, 35.22], [0.92, 9.53, 33.19], [3.97, 0.38, 33.14], [2.95, 8.51, 33.13], [1.87, 1.35, 31.24], [0.87, 4.38, 30.69]], "largest_force_eV_per_A": 0.032}, "run_times": ["structure search with the learned potential PET-MAD and D3 (201 atoms): 379 s on 16 vCPUs (Intel Xeon).", "r²SCAN+rVV10 potentials and edges of a bulk crystal in our DFT code, 2 runs (7 to 24 atoms): 5 to 32 s each on 16 vCPUs (AMD EPYC, Intel Xeon).", "HSE06 band edges of a bulk crystal in our DFT code (24 atoms): 33 s on 60 vCPUs (Intel Xeon).", "HSE06 band edges of a bulk crystal in our DFT code (7 atoms): 6 s on 16 vCPUs (AMD EPYC).", "r²SCAN+rVV10 relaxation of a slab in our DFT code, 3 runs (96 to 201 atoms): 64 to 996 s each on 16 vCPUs (Intel Xeon).", "r²SCAN+rVV10 single point of a slab in our DFT code, 3 runs (96 to 201 atoms): 39 to 512 s each on 16 vCPUs (Intel Xeon)."]}